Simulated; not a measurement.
{"formula": "Tl3RhO3", "space_group": "P2_1/m", "property": "plasma frequency and Fermi velocity", "method": {"name": "r²SCAN+rVV10", "program": "The DFT code and BoltzTraP2 26.3.1", "known_error": "In our tests on 28 metals, its plasma frequencies missed the measured ones by 13% in the median and were mostly too high, most of all in the magnets Fe and FeSn, at 1.7 and 2.6 times the measured."}, "notes": ["BoltzTraP2 interpolated the bands from 4440 irreducible k-points. The sums over the Fermi surface are at 300 K, without spin–orbit coupling. The plasma frequency is Drude's, unscreened. All electrons are taken to have one mean free path λ, which isn't calculated. Correlations that make electrons heavier are left out."], "caution": "Some of these results are doubtful; see the notes after them.", "values": {"plasma_frequency_eV": 0.47, "rms_fermi_velocity_1e5_m_per_s": 2.05, "resistivity_times_mean_free_path_1e-16_ohm_m2": 528, "lowest_plasma_frequency_eV": 0.28, "highest_plasma_frequency_eV": 0.69, "resistivity_times_mean_free_path_along_best_axis_1e-16_ohm_m2": 282, "resistivity_times_mean_free_path_along_worst_axis_1e-16_ohm_m2": null}, "structure": {"cell": {"a": 7.63, "b": 3.256, "c": 9.974, "beta": 91.23}, "sites": [["Tl", "2e", 0.1293, 0.25, 0.3684], ["Tl", "2e", 0.6458, 0.25, 0.8878], ["Tl", "2e", 0.6558, 0.25, 0.3475], ["Rh", "2e", 0.0925, 0.25, 0.8887], ["O", "2e", 0.096, 0.25, 0.6826], ["O", "2e", 0.0804, 0.25, 0.0971], ["O", "2e", 0.7411, 0.25, 0.1123]], "relaxed_in": "r²SCAN+rVV10", "starting_structure": "a guess, made by putting other elements into another crystal's structure, and relaxing or resizing it with learned potentials"}, "ground_state": {"method": "r²SCAN+rVV10", "program": "dft", "energy_above_hull_meV_per_atom": 0, "magnetic_order": "none"}, "notes_on_the_results": {"notes": ["The plasma frequency is 0.69 eV along b, 0.34 at 3° from [101] and 0.28 at 19° from [10−1], with a root mean square of 0.47. On their own k-mesh, these sums have 0.036 states per eV and atom at the Fermi level.", "The resistivity times λ is 282 × 10⁻¹⁶ Ω m² along b, 758 at 15° from [101] and 1200 along [10−1], with a harmonic mean of 528. A product of over 999 isn't given as a value, since it is only rough, and the k-mesh's noise can make it far too low.", "In this method it has few carriers, whose number rests on a slight overlap of the bands, so these figures are only rough.", "The remaining notes are on the crystal's structure and ground state.", "The ground state's bands, in r²SCAN+rVV10, touch or overlap only slightly, and that functional can close a real gap.", "Spin–orbit coupling takes the ground state's density of states at the Fermi level from 0.05 to 0.08 per eV per atom."]}, "run_times": {"this_property": ["r²SCAN+rVV10 single point with band energies, 11 runs (14 atoms, 168 k-points): from 11 s (bands at 320 k-points) to 59 s (bands at 1,480 k-points) on 16 vCPUs, summing to 5.7 min.", "BoltzTraP2, band interpolation and Boltzmann transport, 4 runs (14 atoms, 4 bands): from 3 s (233 irreducible k-points) to 11 s (1,703 irreducible k-points) on 4 vCPUs (Intel Xeon), summing to 21 s.", "BoltzTraP2, band interpolation and Boltzmann transport (14 atoms, 4 bands, 4,440 irreducible k-points): 45 s on 32 vCPUs (Intel Xeon).", "Together these used 1.9 vCPU-hours."]}}